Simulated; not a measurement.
{"title": "Ordered monolayers of R–SH (R = 1H,1H,2H,2H-perfluorodecyl) on bare monoclinic HfO₂(001)", "method": "Plane-wave PAW DFT in VASP 6.6.1, at 0 K with no vibrations. rev-vdW-DF2 relaxed the structures, and r²SCAN+rVV10, optB88-vdW and BEEF-vdW are single points on those. The three vdW-DFs use VASP's recommended PAW datasets at 500 eV, and r²SCAN+rVV10 harder ones at 600 eV. The single points have real-space projectors, a dipole correction and on a metal a finer mesh of k-points than the relaxations. Smearing is Gaussian, of 0.15 eV on a metal and otherwise 0.03, and energies are extrapolated to none. At each density, rigid molecules with extended chains were packed from random starts, the learned potential PET-MAD-S with D3 relaxed and varied the best of those, and DFT relaxed the lowest few. The free molecule is the lowest of up to four conformers, with its chain extended. A second search on the potential began from the lowest arrangements of the heads and their protons that it had found with ethyl tails.", "known_errors": "This kind of calculation missed our marks against measured monolayers, each of which was compared at its measured density, or else at the one with the lowest energy per molecule. For 33 layers the change of work function was off by 0.5 to 0.6 eV (69 to 87%, by the functional), mostly too negative, which is about as poor as guessing one value. Only 8 of those were measured from a clean face, and there rev-vdW-DF2 was off by 0.4 eV (56%). The tilts of 22 were off by 23° (109%), mostly too large. The thicknesses of 13 were off by 18%, and the densities of 18 by 19%, both mostly too small. The energies are unchecked. A second, harder search of 55 random layers found a packing over 0.1 eV lower for 3 of them, by up to 0.3 eV (16%). It moved their changes of work function, which depend strongly on the packing, by about 0.14 eV (12%) on average, and by up to 1.6 eV. Finer k-points moved 16 layers' energies by at most 0.02 eV (0.3% on average). The layer is a perfect crystal with at most three molecules in its cell, on a flat face. So small a cell can space the heads unevenly, which overstates a layer's crowding. A real layer has disordered chains, domains and pinholes, and may rebuild the face, as thiolates do on Cu, Ag and Au by binding adatoms. The search started from the stated form of the head, with acidic protons free to move, so another form may be lower. No barrier to forming the layer, or to its falling apart, was calculated. The energies leave out the entropy that a gas loses on binding, and any solvent, so they don't by themselves say which density forms. ", "face": {"name": "bare monoclinic HfO₂(001)", "made": "The slab was cut from the bulk crystal, with 4 trilayers, of which the lowest is held. Its back is bare and relaxed. It keeps the lattice constants of r²SCAN+rVV10, and was relaxed again in each layer's own cell.", "reference": "In some cells the clean face takes another form, which in rev-vdW-DF2 lowers its energy by 0.26 eV per nm², and changes its work function by +0.32 eV. The energies and changes of work function all count from that form, whose gain per area and vacuum level are from runs in one such cell."}, "molecule": {"formula": "C₁₀H₅F₁₇S", "smiles": "SCCC(F)(F)C(F)(F)C(F)(F)C(F)(F)C(F)(F)C(F)(F)C(F)(F)C(F)(F)F", "R": "1H,1H,2H,2H-perfluorodecyl"}, "equation": "R–SH → RS* + H*", "notation": "* marks what is on the face, and a negative energy is downhill from the clean face and the gas. The H* is on one of the face's anions. A tilt is from the face's normal, and the thickness runs from the clean face's highest atom to each molecule's highest, both other than H, and is averaged over the cell's molecules. The change of work function is that of the vacuum level over the face, against that under the slab. It leaves out band bending.", "layers": [{"molecules_per_nm²": 3.79, "area_per_molecule_Å²": 26.4, "molecules_in_the_cell": 1, "k_points": "3×3", "energy_of_the_equation_per_molecule_eV": {"rev-vdW-DF2": -2.11, "r²SCAN+rVV10": -2.53, "optB88-vdW": -2.68, "BEEF-vdW": -1.8}, "energy_per_area_in_rev-vdW-DF2_eV_per_nm²": -8.0, "change_of_work_function_eV": {"rev-vdW-DF2": 0.04, "r²SCAN+rVV10": 0.08, "optB88-vdW": 0.05, "BEEF-vdW": 0.12}, "tilt_of_each_tail_degrees": [21], "thickness_Å": 13.8, "gauche_bonds_within_the_cell's_tails": 0, "each_molecule's_bonds_to_the_face_Å": ["S–Hf 2.59, S–Hf 2.91"], "packings_relaxed_with_the_potential": 156, "DFT's_other_packings_above_it_eV_per_molecule": [0.06, 0.11, 0.16]}, {"molecules_per_nm²": 2.53, "area_per_molecule_Å²": 39.6, "molecules_in_the_cell": 2, "k_points": "2×3", "energy_of_the_equation_per_molecule_eV": {"rev-vdW-DF2": -2.2, "r²SCAN+rVV10": -2.56, "optB88-vdW": -2.68, "BEEF-vdW": -1.97}, "energy_per_area_in_rev-vdW-DF2_eV_per_nm²": -5.6, "change_of_work_function_eV": {"rev-vdW-DF2": -0.31, "r²SCAN+rVV10": -0.29, "optB88-vdW": -0.3, "BEEF-vdW": -0.26}, "tilt_of_each_tail_degrees": [53, 42], "thickness_Å": 10.9, "gauche_bonds_within_the_cell's_tails": 0, "each_molecule's_bonds_to_the_face_Å": ["S–Hf 2.58, S–Hf 2.89", "S–Hf 2.61, S–Hf 2.83"], "packings_relaxed_with_the_potential": 397, "DFT's_other_packings_above_it_eV_per_molecule": [0.1, 0.12]}, {"molecules_per_nm²": 1.9, "area_per_molecule_Å²": 52.8, "molecules_in_the_cell": 1, "k_points": "3×3", "energy_of_the_equation_per_molecule_eV": {"rev-vdW-DF2": -2.27, "r²SCAN+rVV10": -2.63, "optB88-vdW": -2.79, "BEEF-vdW": -2.01}, "energy_per_area_in_rev-vdW-DF2_eV_per_nm²": -4.3, "change_of_work_function_eV": {"rev-vdW-DF2": -0.61, "r²SCAN+rVV10": -0.6, "optB88-vdW": -0.61, "BEEF-vdW": -0.58}, "tilt_of_each_tail_degrees": [63], "thickness_Å": 8.2, "gauche_bonds_within_the_cell's_tails": 0, "each_molecule's_bonds_to_the_face_Å": ["S–Hf 2.57, S–Hf 2.88"], "packings_relaxed_with_the_potential": 230, "DFT's_other_packings_above_it_eV_per_molecule": [0.0, 0.06, 0.08]}], "between_the_densities": {"molecules_per_nm²_with_the_lowest_energy_per_molecule": {"rev-vdW-DF2": 1.9, "r²SCAN+rVV10": 1.9, "optB88-vdW": 1.9, "BEEF-vdW": 1.9}, "one_density_is_within_0.05_eV_of_the_lowest_in_every_method": true, "energy_of_each_added_molecule_eV": {"from 1.90 to 2.53 per nm²": {"rev-vdW-DF2": -2.0, "r²SCAN+rVV10": -2.3, "optB88-vdW": -2.3, "BEEF-vdW": -1.9}, "from 2.53 to 3.79 per nm²": {"rev-vdW-DF2": -1.9, "r²SCAN+rVV10": -2.5, "optB88-vdW": -2.7, "BEEF-vdW": -1.5}}, "note": "An added molecule's energy is a small difference between two layers, which magnifies their errors several times."}, "structure_of_one_layer": {"molecules_per_nm²": 3.79, "cell_Å": [[5.089, 0.0, 0.0], [0.0, 5.184, 0.0], [0.0, 0.0, 42.0]], "atoms_Å": ["O 4.04 3.69 1.00 held", "O 1.29 1.03 1.26 held", "Hf 2.81 4.95 1.89 held", "Hf 0.11 2.40 2.10 held", "O 1.55 3.67 2.67 held", "O 3.63 1.30 3.00 held", "O 3.94 3.97 3.57", "O 0.85 1.62 4.02", "Hf 2.48 2.81 4.46", "Hf 4.75 0.22 4.83", "O 1.27 4.21 5.25", "O 3.17 1.29 5.75", "O 3.62 3.82 6.15", "O 0.40 0.92 6.73", "Hf 2.08 4.95 7.08", "Hf 4.30 2.36 7.50", "O 0.89 3.50 7.85", "O 2.77 1.25 8.40", "O 3.21 3.91 8.77", "O -0.03 1.72 9.44", "Hf 1.61 2.88 9.76", "Hf 3.95 0.15 10.03", "O 0.50 4.33 10.45", "O 2.44 1.34 10.95", "S 2.98 -1.16 12.06", "C 4.19 -2.29 12.82", "C 4.89 -1.60 13.99", "C 5.46 -2.61 14.97", "F 6.45 -3.38 14.38", "F 4.48 -3.49 15.38", "C 6.07 -1.92 16.24", "F 5.19 -0.96 16.65", "F 7.23 -1.30 15.85", "C 6.37 -2.84 17.48", "F 5.21 -3.43 17.87", "F 7.25 -3.81 17.08", "C 6.98 -2.08 18.72", "F 6.10 -1.10 19.07", "F 8.16 -1.51 18.34", "C 7.23 -2.99 19.98", "F 6.06 -3.57 20.35", "F 8.12 -3.96 19.64", "C 7.80 -2.20 21.22", "F 8.98 -1.62 20.87", "F 6.91 -1.23 21.57", "C 8.06 -3.09 22.49", "F 8.97 -4.06 22.19", "F 6.89 -3.68 22.87", "C 8.60 -2.31 23.74", "F 7.71 -1.39 24.17", "F 8.82 -3.21 24.73", "F 9.77 -1.69 23.46", "H 4.91 -2.63 12.07", "H 3.63 -3.16 13.20", "H 4.18 -0.97 14.54", "H 5.71 -0.95 13.64", "H 2.24 1.19 11.89"]}, "run_times": ["rev-vdW-DF2 relaxation of a molecule in VASP, with the learned potential PET-MAD-S choosing the steps, 2 runs (33 atoms): 560 to 885 s each on 32 vCPUs (AMD EPYC).", "single points of a molecule in VASP, in rev-vdW-DF2, optB88-vdW, BEEF-vdW (33 atoms): 979 s on 32 vCPUs (AMD EPYC).", "single points of a molecule in VASP, in r²SCAN+rVV10 (33 atoms): 434 s on 32 vCPUs (AMD EPYC).", "search over packings with the learned potential PET-MAD-S and D3, 12 runs (33 to 81 atoms): 91 to 734 s each on 16 vCPUs (AMD EPYC, Intel Xeon).", "rev-vdW-DF2 relaxation in VASP, with the learned potential PET-MAD-S choosing the steps, 13 runs (57 to 138 atoms): 200 to 2,366 s each on 32 vCPUs (AMD EPYC, Intel Xeon).", "rev-vdW-DF2 relaxation in VASP, with the learned potential PET-MAD-S choosing the steps, 5 runs (24 to 48 atoms): 194 to 1,047 s each on 16 vCPUs (AMD EPYC, Intel Xeon).", "single points in VASP, in rev-vdW-DF2, optB88-vdW, BEEF-vdW, 4 runs (57 to 138 atoms): 308 to 1,434 s each on 32 vCPUs (AMD EPYC).", "single points in VASP, in r²SCAN+rVV10, 6 runs (24 to 138 atoms): 206 to 3,361 s each on 32 vCPUs (AMD EPYC).", "single points in VASP, in rev-vdW-DF2, with spin, 3 runs (57 to 138 atoms): 169 to 1,396 s each on 32 vCPUs (AMD EPYC, Intel Xeon).", "single points in VASP, in rev-vdW-DF2, optB88-vdW, BEEF-vdW, 2 runs (24 to 48 atoms): 453 to 1,299 s each on 16 vCPUs (AMD EPYC).", "search over packings with the learned potential PET-MAD-S and D3, 6 runs (90 to 138 atoms): 448 to 1,638 s each on 32 vCPUs (AMD EPYC, Intel Xeon)."]}